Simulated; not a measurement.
{"series": "Ordered monolayers: R = pentafluorophenyl; bare Ru(0001); 3.17 molecules per nm²", "what_changes": "the head", "about": "These values are gathered from the members' own records, and the series may have further members that aren't given here. A pair of members is compared in the methods that have both. The methods disagree on it if two put it in opposite orders, each by more than any stated margin, and it's otherwise too close to tell if one is within that margin. Signs are counted likewise. A percentage is null where the mean size is within the margin. Agreement between methods doesn't show that they're right.", "quantities": [{"quantity": "the energy of the equation, per molecule, in eV", "methods_and_checks": ["Plane-wave PAW DFT in VASP 6.6.1, at 0 K with no vibrations. rev-vdW-DF2 relaxed the structures, and r²SCAN+rVV10, optB88-vdW and BEEF-vdW are single points on those. These calculations missed our marks against measured monolayers, as their changes of work function are off by 69 to 87%, mostly too negative, and their energies are unchecked. A second, harder search of 55 random layers found a packing over 0.1 eV lower for 3 of them, by up to 0.3 eV (16%). It moved their changes of work function, which depend strongly on the packing, by about 0.14 eV (12%) on average, and by up to 1.6 eV."], "members": [{"member": "R–COOH → RCOO* + ½ H₂", "note": "This layer is overcrowded: in rev-vdW-DF2 that of 2.65 per nm², at -2.25 eV a molecule, is lower even per area. A ring has leant over, and binds the metal through its own carbons, so its values are unlike an upright layer's, which in BEEF-vdW is often the lower.", "rev-vdW-DF2": -1.86, "r²SCAN+rVV10": -2.19, "optB88-vdW": -1.91, "BEEF-vdW": -0.92}, {"member": "R–PO(OH)₂ → RPO₃H* + ½ H₂", "rev-vdW-DF2": -2.5, "r²SCAN+rVV10": -2.89, "optB88-vdW": -2.73, "BEEF-vdW": -1.86}, {"member": "R–SH → RS* + ½ H₂", "note": "A ring has leant over, and binds the metal through its own carbons, so its values are unlike an upright layer's, which in BEEF-vdW is often the lower.", "rev-vdW-DF2": -2.62, "r²SCAN+rVV10": -2.92, "optB88-vdW": -2.61, "BEEF-vdW": -1.87}], "agreement": {"margin": 0.1, "all methods": {"on_each_member's_sign": {"agree": 3, "disagree": 0}, "on_each_pair's_order": {"agree": 2, "disagree": 1}}, "r²SCAN+rVV10 against rev-vdW-DF2": {"on_each_member's_sign": {"agree": 3, "disagree": 0}, "on_each_pair's_order": {"agree": 2, "disagree": 0, "too_close_to_tell": 1}, "mean_difference": -0.34, "mean_absolute_difference_as_percent_of_the_mean_size": 14.6, "mean_absolute_difference_in_changes_between_members_as_percent_of_their_mean_size": 11.8}, "optB88-vdW against rev-vdW-DF2": {"on_each_member's_sign": {"agree": 3, "disagree": 0}, "on_each_pair's_order": {"agree": 2, "disagree": 1}, "mean_difference": -0.09, "mean_absolute_difference_as_percent_of_the_mean_size": 4.2, "mean_absolute_difference_in_changes_between_members_as_percent_of_their_mean_size": 31.6}, "BEEF-vdW against rev-vdW-DF2": {"on_each_member's_sign": {"agree": 3, "disagree": 0}, "on_each_pair's_order": {"agree": 2, "disagree": 0, "too_close_to_tell": 1}, "mean_difference": 0.777, "mean_absolute_difference_as_percent_of_the_mean_size": 33.4, "mean_absolute_difference_in_changes_between_members_as_percent_of_their_mean_size": 39.5}}}, {"quantity": "the change of work function, in eV", "methods_and_checks": ["Plane-wave PAW DFT in VASP 6.6.1, at 0 K with no vibrations. rev-vdW-DF2 relaxed the structures, and r²SCAN+rVV10, optB88-vdW and BEEF-vdW are single points on those. These calculations missed our marks against measured monolayers, as their changes of work function are off by 69 to 87%, mostly too negative, and their energies are unchecked. A second, harder search of 55 random layers found a packing over 0.1 eV lower for 3 of them, by up to 0.3 eV (16%). It moved their changes of work function, which depend strongly on the packing, by about 0.14 eV (12%) on average, and by up to 1.6 eV."], "members": [{"member": "R–COOH → RCOO* + ½ H₂", "note": "This layer is overcrowded: in rev-vdW-DF2 that of 2.65 per nm², at -2.25 eV a molecule, is lower even per area. A ring has leant over, and binds the metal through its own carbons, so its values are unlike an upright layer's, which in BEEF-vdW is often the lower.", "rev-vdW-DF2": 1.08, "r²SCAN+rVV10": 1.15, "optB88-vdW": 1.16, "BEEF-vdW": 1.33}, {"member": "R–PO(OH)₂ → RPO₃H* + ½ H₂", "rev-vdW-DF2": -0.8, "r²SCAN+rVV10": -0.83, "optB88-vdW": -0.74, "BEEF-vdW": -0.58}, {"member": "R–SH → RS* + ½ H₂", "note": "A ring has leant over, and binds the metal through its own carbons, so its values are unlike an upright layer's, which in BEEF-vdW is often the lower.", "rev-vdW-DF2": 0.14, "r²SCAN+rVV10": 0.16, "optB88-vdW": 0.22, "BEEF-vdW": 0.4}], "agreement": {"margin": 0.3, "all methods": {"on_each_member's_sign": {"agree": 2, "disagree": 0, "too_close_to_tell": 1}, "on_each_pair's_order": {"agree": 3, "disagree": 0}}, "r²SCAN+rVV10 against rev-vdW-DF2": {"on_each_member's_sign": {"agree": 2, "disagree": 0, "too_close_to_tell": 1}, "on_each_pair's_order": {"agree": 3, "disagree": 0}, "mean_difference": 0.02, "mean_absolute_difference_as_percent_of_the_mean_size": 5.9, "mean_absolute_difference_in_changes_between_members_as_percent_of_their_mean_size": 5.3}, "optB88-vdW against rev-vdW-DF2": {"on_each_member's_sign": {"agree": 2, "disagree": 0, "too_close_to_tell": 1}, "on_each_pair's_order": {"agree": 3, "disagree": 0}, "mean_difference": 0.0733, "mean_absolute_difference_as_percent_of_the_mean_size": 10.9, "mean_absolute_difference_in_changes_between_members_as_percent_of_their_mean_size": 1.1}, "BEEF-vdW against rev-vdW-DF2": {"on_each_member's_sign": {"agree": 2, "disagree": 0, "too_close_to_tell": 1}, "on_each_pair's_order": {"agree": 3, "disagree": 0}, "mean_difference": 0.243, "mean_absolute_difference_as_percent_of_the_mean_size": 36.1, "mean_absolute_difference_in_changes_between_members_as_percent_of_their_mean_size": 2.1}}}]}